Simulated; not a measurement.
{"series": "Wet etching by F⁻, with 3 further water molecules: Si–OH, with OH or OSiH₃ on the centre", "what_changes": "the number of OSiH₃ groups on the centre", "about": "These values are gathered from the members' own records, and the series may have further members that aren't given here. A pair of members is compared in the methods that have both. The methods disagree on it if two put it in opposite orders, each by more than any stated margin, and it's otherwise too close to tell if one is within that margin. Signs are counted likewise. A percentage is null where the mean size is within the margin. Agreement between methods doesn't show that they're right.", "quantities": [{"quantity": "the free-energy barrier at 25 °C, in kJ/mol, as the largest rise from the separate reactants, their complex or an intermediate", "methods_and_checks": ["Each cluster is a free molecule, whose name gives the bond that breaks after a dash, or as atoms 1 and 2 of its SMILES, and one step's rate isn't a film's etch rate. The functionals' values are def2-TZVPD single points by PySCF 2.15.1, in SMD water unless another continuum is named, on B3LYP-D4's structures, which a learned potential proposed, and with B3LYP-D4's vibrations. Any CCSD(T) is Psi4 1.11's DLPNO, with MP2's correction to the basis limit and ωB97M-V's solvation. The separate reactants are the cluster alone, and the etchant with its waters, each at 1 mol/L but for water, which is pure. Every method's barrier is along the path whose top is the lowest found by ωB97M-V, though it may start from a minimum beside that path, and every method's highest free energy is on that same path, which needn't be the lowest by the other methods. These calculations missed their check against measurements. ωB97M-V's barriers are 13 kJ/mol (17%) off on average for molecules in water, and order 49 of 53 clearly different pairs rightly, but its differences are about as far off as the measured ones are large. Against films' etch rates it's 27 kJ/mol (30%) off for Si, Ge and their compounds, and 44 (54%) too low for metals' oxides. It orders only 24 of 35 clear pairs of films rightly, and wrongly makes nitride faster than silica in dilute HF, and Ge slower than Si in H₂O₂."], "members": [{"member": "Si(OH)₃–OH", "note": "Associative.", "ωB97M-V": 75.6, "PBE0-D3(BJ)": 72.2, "r²SCAN-D4": 61.9, "LC-ωPBE-D3(BJ)": 82.8, "CCSD(T)": 78.6, "ωB97M-V in C-PCM": 66.3}, {"member": "Si(OSiH₃)(OH)₂–OH", "note": "Associative.", "ωB97M-V": 78.6, "PBE0-D3(BJ)": 77.2, "r²SCAN-D4": 67.9, "LC-ωPBE-D3(BJ)": 87.4, "CCSD(T)": 83.9, "ωB97M-V in C-PCM": 66.7}, {"member": "Si(OSiH₃)₂(OH)–OH", "note": "Associative.", "ωB97M-V": 87.6, "PBE0-D3(BJ)": 88.0, "r²SCAN-D4": 76.3, "LC-ωPBE-D3(BJ)": 97.8, "CCSD(T)": 95.1, "ωB97M-V in C-PCM": 76.9}, {"member": "Si(OSiH₃)₃–OH", "note": "Associative.", "ωB97M-V": 91.4, "PBE0-D3(BJ)": 94.2, "r²SCAN-D4": 79.0, "LC-ωPBE-D3(BJ)": 101.8, "CCSD(T)": 98.9, "ωB97M-V in C-PCM": 90.6}], "agreement": {"margin": 4.0, "all methods": {"on_each_member's_sign": {"agree": 4, "disagree": 0}, "on_each_pair's_order": {"agree": 4, "disagree": 0, "too_close_to_tell": 2}}, "PBE0-D3(BJ) against ωB97M-V": {"on_each_member's_sign": {"agree": 4, "disagree": 0}, "on_each_pair's_order": {"agree": 4, "disagree": 0, "too_close_to_tell": 2}, "mean_difference": -0.4, "mean_absolute_difference_as_percent_of_the_mean_size": 2.4, "mean_absolute_difference_in_changes_between_members_as_percent_of_their_mean_size": 36.2}, "r²SCAN-D4 against ωB97M-V": {"on_each_member's_sign": {"agree": 4, "disagree": 0}, "on_each_pair's_order": {"agree": 4, "disagree": 0, "too_close_to_tell": 2}, "mean_difference": -12.0, "mean_absolute_difference_as_percent_of_the_mean_size": 14.4, "mean_absolute_difference_in_changes_between_members_as_percent_of_their_mean_size": 17.9}, "LC-ωPBE-D3(BJ) against ωB97M-V": {"on_each_member's_sign": {"agree": 4, "disagree": 0}, "on_each_pair's_order": {"agree": 4, "disagree": 0, "too_close_to_tell": 2}, "mean_difference": 9.15, "mean_absolute_difference_as_percent_of_the_mean_size": 11.0, "mean_absolute_difference_in_changes_between_members_as_percent_of_their_mean_size": 19.5}, "CCSD(T) against ωB97M-V": {"on_each_member's_sign": {"agree": 4, "disagree": 0}, "on_each_pair's_order": {"agree": 4, "disagree": 0, "too_close_to_tell": 2}, "mean_difference": 5.83, "mean_absolute_difference_as_percent_of_the_mean_size": 7.0, "mean_absolute_difference_in_changes_between_members_as_percent_of_their_mean_size": 27.8}, "ωB97M-V in C-PCM against ωB97M-V": {"on_each_member's_sign": {"agree": 4, "disagree": 0}, "on_each_pair's_order": {"agree": 4, "disagree": 0, "too_close_to_tell": 2}, "mean_difference": -8.17, "mean_absolute_difference_as_percent_of_the_mean_size": 9.8, "mean_absolute_difference_in_changes_between_members_as_percent_of_their_mean_size": 61.5}}}, {"quantity": "the path's highest free energy above the separate reactants at 25 °C, in kJ/mol", "methods_and_checks": ["Each cluster is a free molecule, whose name gives the bond that breaks after a dash, or as atoms 1 and 2 of its SMILES, and one step's rate isn't a film's etch rate. The functionals' values are def2-TZVPD single points by PySCF 2.15.1, in SMD water unless another continuum is named, on B3LYP-D4's structures, which a learned potential proposed, and with B3LYP-D4's vibrations. Any CCSD(T) is Psi4 1.11's DLPNO, with MP2's correction to the basis limit and ωB97M-V's solvation. The separate reactants are the cluster alone, and the etchant with its waters, each at 1 mol/L but for water, which is pure. Every method's barrier is along the path whose top is the lowest found by ωB97M-V, though it may start from a minimum beside that path, and every method's highest free energy is on that same path, which needn't be the lowest by the other methods. These calculations missed their check against measurements. ωB97M-V's barriers are 13 kJ/mol (17%) off on average for molecules in water, and order 49 of 53 clearly different pairs rightly, but its differences are about as far off as the measured ones are large. Against films' etch rates it's 27 kJ/mol (30%) off for Si, Ge and their compounds, and 44 (54%) too low for metals' oxides. It orders only 24 of 35 clear pairs of films rightly, and wrongly makes nitride faster than silica in dilute HF, and Ge slower than Si in H₂O₂."], "members": [{"member": "Si(OH)₃–OH", "ωB97M-V": 75.6, "PBE0-D3(BJ)": 72.2, "r²SCAN-D4": 61.9, "LC-ωPBE-D3(BJ)": 82.8, "CCSD(T)": 78.6, "ωB97M-V in C-PCM": 66.3}, {"member": "Si(OSiH₃)(OH)₂–OH", "ωB97M-V": 78.6, "PBE0-D3(BJ)": 77.2, "r²SCAN-D4": 65.8, "LC-ωPBE-D3(BJ)": 87.4, "CCSD(T)": 83.9, "ωB97M-V in C-PCM": 66.7}, {"member": "Si(OSiH₃)₂(OH)–OH", "ωB97M-V": 87.6, "PBE0-D3(BJ)": 88.0, "r²SCAN-D4": 76.3, "LC-ωPBE-D3(BJ)": 97.8, "CCSD(T)": 95.1, "ωB97M-V in C-PCM": 76.9}, {"member": "Si(OSiH₃)₃–OH", "ωB97M-V": 91.4, "PBE0-D3(BJ)": 94.2, "r²SCAN-D4": 79.0, "LC-ωPBE-D3(BJ)": 101.8, "CCSD(T)": 98.9, "ωB97M-V in C-PCM": 90.6}], "agreement": {"margin": 4.0, "all methods": {"on_each_member's_sign": {"agree": 4, "disagree": 0}, "on_each_pair's_order": {"agree": 4, "disagree": 0, "too_close_to_tell": 2}}, "PBE0-D3(BJ) against ωB97M-V": {"on_each_member's_sign": {"agree": 4, "disagree": 0}, "on_each_pair's_order": {"agree": 4, "disagree": 0, "too_close_to_tell": 2}, "mean_difference": -0.4, "mean_absolute_difference_as_percent_of_the_mean_size": 2.4, "mean_absolute_difference_in_changes_between_members_as_percent_of_their_mean_size": 36.2}, "r²SCAN-D4 against ωB97M-V": {"on_each_member's_sign": {"agree": 4, "disagree": 0}, "on_each_pair's_order": {"agree": 4, "disagree": 0, "too_close_to_tell": 2}, "mean_difference": -12.5, "mean_absolute_difference_as_percent_of_the_mean_size": 15.1, "mean_absolute_difference_in_changes_between_members_as_percent_of_their_mean_size": 13.5}, "LC-ωPBE-D3(BJ) against ωB97M-V": {"on_each_member's_sign": {"agree": 4, "disagree": 0}, "on_each_pair's_order": {"agree": 4, "disagree": 0, "too_close_to_tell": 2}, "mean_difference": 9.15, "mean_absolute_difference_as_percent_of_the_mean_size": 11.0, "mean_absolute_difference_in_changes_between_members_as_percent_of_their_mean_size": 19.5}, "CCSD(T) against ωB97M-V": {"on_each_member's_sign": {"agree": 4, "disagree": 0}, "on_each_pair's_order": {"agree": 4, "disagree": 0, "too_close_to_tell": 2}, "mean_difference": 5.83, "mean_absolute_difference_as_percent_of_the_mean_size": 7.0, "mean_absolute_difference_in_changes_between_members_as_percent_of_their_mean_size": 27.8}, "ωB97M-V in C-PCM against ωB97M-V": {"on_each_member's_sign": {"agree": 4, "disagree": 0}, "on_each_pair's_order": {"agree": 4, "disagree": 0, "too_close_to_tell": 2}, "mean_difference": -8.17, "mean_absolute_difference_as_percent_of_the_mean_size": 9.8, "mean_absolute_difference_in_changes_between_members_as_percent_of_their_mean_size": 61.5}}}]}